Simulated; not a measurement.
{"property": "segregation of a dopant, solute or vacancy to a planar fault", "host": "Ge", "host_structure": "diamond-cubic", "fault": "coherent twin boundary on (1 1 1)", "guest": "S on a site of Ge, neutral", "series": ["Guests on sites of Ge at the coherent twin boundary on (1 1 1) in diamond-cubic Ge"], "definition": "A segregation energy is that of the cell with the guest at a site, less that with it at the reference, 7.8 Å from the fault's middle. A negative one means that the fault binds the guest. The record is for this charge alone, which needn't be the stable one.", "method": "r²SCAN in VASP 6.6.1, with plane waves and PAW, in a fixed periodic cell of 240 sites, in which the faults lie 16 Å apart and the guest 13.9 Å from its images. The learned potential PET-MAD, which knows no charge, relaxed 20 starts, with the guest or its neighbours pushed off each site. r²SCAN relaxed every atom, from each ideal site, and from six pushes of the guest or a neighbour, shaken and without symmetry. It took the PAW files Ge and S, and our own optimiser moved the atoms. Any Bader charges are critic2's, on VASP's grid, and any moments are within the PAW spheres. The plane waves had a cutoff of 350 eV, with Gaussian smearing of 0.01 eV, and energies are taken to zero width. The k-mesh was 2×2×1, shifted off Γ. Each final structure was run with and without spin, unless it had closed shells and a gap of over 0.4 eV, and the lower state kept. HSE06 and PBEsol repeated the main sites as single points on r²SCAN's structures, at 350 and 350 eV. The structures were scaled by 1.004 for PBEsol, which brings the pure host to that functional's own volume. HSE06 began from r²SCAN's spin, at the one k-point (¼, ¼, ¼) and with a coarser grid for the orbitals, and its energies add r²SCAN's change from those to its own mesh and grid. There is no spin–orbit coupling, and no vibration or temperature. Neighbours are listed out to 3.00 Å, or to 1.22 times the nearest one's distance if that is more. The clean fault's and the perfect crystal's values are from smaller cells, with their own meshes and cutoffs.", "known_errors": "No segregation energy has been checked against a measurement. Wider or longer cells moved ten guests' energies by 0.003 eV (3%) on average, and at most by 0.019. A search with about three times the starts, and harder shakes, changed one of 32 cases drawn at random by over 0.01 eV: an interstitial H, by 0.08. None of those guests had a lone pair. Any checks and tests that are quoted were made in another program, our DFT code, on like cells. On 33 cases in semiconductors, the two programs' segregation energies differed on average by 0.005 eV (2%) in r²SCAN and 0.004 (2%) in HSE06, and at most by 0.04 of 1.5 eV.", "doubts": ["Some of these results are doubtful; see the notes after them."], "segregation_energy_on_the_site_nearest_the_fault's_middle_eV": {"r2SCAN": -0.19, "HSE06": -0.176, "PBEsol": -0.178}, "agreement": "The methods agree on the sign. They span 0.014, or 8% of their mean size.", "sites": [{"height_ang": -1.24, "segregation_energy_eV": {"r2SCAN": -0.19, "HSE06": -0.176, "PBEsol": -0.178}, "r2SCAN": {"without_the_guest": {"stacking": "hexagonal", "neighbours_ang": "3 Ge at 2.460, 1 Ge at 2.479"}, "neighbours_ang": "1 Ge at 2.368, 2 Ge at 2.404", "move_off_the_site_ang": 1.07, "bader_charge_e": -0.8, "gap_on_a_mesh_that_misses_the_band_edges_eV": 0.59}}, {"height_ang": -2.06, "segregation_energy_eV": {"r2SCAN": -0.139, "HSE06": -0.01, "PBEsol": -0.22}, "r2SCAN": {"without_the_guest": {"stacking": "cubic", "neighbours_ang": "4 Ge at 2.459"}, "neighbours_ang": "1 Ge at 2.507, 2 Ge at 2.567, 1 Ge at 2.574", "move_off_the_site_ang": 0.01, "bader_charge_e": -0.6, "gap_on_a_mesh_that_misses_the_band_edges_eV": 0.39}}, {"height_ang": -4.52, "segregation_energy_eV": {"r2SCAN": 0.007}, "r2SCAN": {"without_the_guest": {"stacking": "cubic", "neighbours_ang": "4 Ge at 2.458"}, "neighbours_ang": "1 Ge at 2.378, 2 Ge at 2.393", "move_off_the_site_ang": 1.04, "bader_charge_e": -0.8, "gap_on_a_mesh_that_misses_the_band_edges_eV": 0.72}}, {"height_ang": -5.33, "segregation_energy_eV": {"r2SCAN": -0.002}, "r2SCAN": {"without_the_guest": {"stacking": "cubic", "neighbours_ang": "4 Ge at 2.459"}, "neighbours_ang": "1 Ge at 2.386, 2 Ge at 2.395", "move_off_the_site_ang": 1.05, "bader_charge_e": -0.8, "gap_on_a_mesh_that_misses_the_band_edges_eV": 0.65}}, {"height_ang": -7.79, "role": "the reference", "stands_at_eV": 0.0, "r2SCAN": {"without_the_guest": {"stacking": "cubic", "neighbours_ang": "4 Ge at 2.459"}, "neighbours_ang": "1 Ge at 2.386, 2 Ge at 2.393", "move_off_the_site_ang": 1.05, "bader_charge_e": -0.8, "gap_on_a_mesh_that_misses_the_band_edges_eV": 0.64}}], "change_in_the_fault's_energy_for_each_percent_of_those_sites_mJ_per_m2": {"about": "It's an estimate for dilute guests spread at random, with no segregation. One part sums the energies on the 6 atomic planes of Ge nearest the fault, and is uncertain by about 0.3, from the reference alone. The other is from the clean fault's energies in our DFT code under biaxial strains of ±2%, as each per cent changes the lattice by +0.041%, taken as alike along all axes.", "r2SCAN": -7.2, "its_parts": {"from_the_sites": -7.4, "from_the_lattice": 0.2}}, "relaxation_volume_at_the_reference_from_the_cell's_pressure_r2SCAN_ang3": 2.8, "clean_fault_r2SCAN": {"energy_mJ_per_m2": 33.8, "expansion_along_the_normal_ang": 0.009, "volume_for_each_site_ang3": 22.92}, "perfect_crystal_r2SCAN": {"space_group": "Fd-3m (227)", "unstrained_cell_to_which_the_indices_refer": {"a_ang": 5.68, "b_ang": 5.68, "c_ang": 5.68, "alpha": 90.0, "beta": 90.0, "gamma": 90.0}, "bulk_modulus_at_fixed_shape_and_sites_GPa": 73, "unstrained_gap_on_its_own_denser_mesh_eV": 0.37}, "structures_r2SCAN": {"about": "The atoms are those nearest the guest, in Å from it, with z along the fault's normal.", "cell_ang": [[12.049, -6.957, 0.0], [0.0, 13.913, 0.0], [0.0, 0.0, 32.812]], "at_a_height_of_-1.24_ang": ["S 0.000 0.000 0.000", "Ge 0.786 0.453 2.188", "Ge -1.268 1.654 -1.197", "Ge 0.799 -1.926 -1.198", "Ge 2.640 1.524 -1.132", "Ge -1.208 -3.068 -0.391", "Ge -3.261 0.487 -0.391", "Ge 0.838 -1.889 2.928", "Ge -1.217 1.669 2.928", "Ge -3.195 0.486 2.083", "Ge -1.176 -3.011 2.083", "Ge -3.170 -1.831 -1.219", "Ge -1.083 3.979 -0.366", "Ge 2.905 -2.927 -0.366", "Ge -1.069 1.645 -3.669", "Ge 0.890 -1.749 -3.668", "Ge 2.878 1.661 2.805"], "at_the_reference": ["S 0.000 0.000 0.000", "Ge 0.778 0.449 2.210", "Ge -1.276 1.655 -1.165", "Ge 0.795 -1.934 -1.166", "Ge 2.629 1.517 -1.087", "Ge -3.260 0.481 -0.341", "Ge -1.231 -0.711 2.992", "Ge -1.214 -3.064 -0.340", "Ge -3.177 -1.834 -1.171", "Ge -1.178 -3.010 2.118", "Ge -3.195 0.484 2.118", "Ge 2.886 -0.670 2.870", "Ge 0.863 2.834 2.870", "Ge -1.078 1.644 -3.635", "Ge 0.884 -1.757 -3.635", "Ge -1.092 3.980 -0.334", "Ge 2.901 -2.936 -0.334"]}, "notes_on_the_results": {"doubts": ["The lowest form found isn't the same at every site, so a lower one may have been missed at some.", "Every method takes the structures that r²SCAN prefers. At one or more sites, PBEsol probably prefers another form, so from its own lowest structures its energies would differ."]}, "run_times": ["r²SCAN relaxation of the perfect crystal, in VASP (2 atoms): 169 s on 16 vCPUs (AMD EPYC).", "r²SCAN relaxation of a fault, with single points of it and of the perfect crystal, in VASP (20 atoms): 282 s on 32 vCPUs (AMD EPYC).", "a search of a guest's sites and forms on the learned potential PET-MAD (240 atoms): 87 s on 16 vCPUs (AMD EPYC).", "r²SCAN runs of the wide cell without a guest, in VASP, 2 runs (240 atoms): 922 to 3,998 s each on 32 vCPUs (AMD EPYC).", "r²SCAN relaxation and single point of a guest at one site, in VASP, 35 runs (240 atoms): 2,753 to 12,988 s each on 32 vCPUs (AMD EPYC, Intel Xeon).", "HSE06 single points on r²SCAN's structures, in VASP, 3 runs (240 atoms): 4,211 to 4,551 s each on 32 vCPUs (AMD EPYC).", "PBEsol search for the perfect crystal's volume, in VASP (2 atoms): 15 s on 16 vCPUs (AMD EPYC).", "PBEsol single points on r²SCAN's structures, in VASP, 3 runs (240 atoms): 427 to 1,911 s each on 32 vCPUs (AMD EPYC)."]}